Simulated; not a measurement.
{"formula": "BiSb3", "space_group": "R-3m", "property": "plasma frequency and Fermi velocity", "method": {"name": "r²SCAN+rVV10", "program": "The DFT code and BoltzTraP2 26.3.1", "known_error": "In our tests on 28 metals, its plasma frequencies missed the measured ones by 13% in the median and were mostly too high, most of all in the magnets Fe and FeSn, at 1.7 and 2.6 times the measured."}, "notes": ["BoltzTraP2 interpolated the bands from 13294 irreducible k-points. The sums over the Fermi surface are at 300 K, without spin–orbit coupling. The plasma frequency is Drude's, unscreened. All electrons are taken to have one mean free path λ, which isn't calculated. Correlations that make electrons heavier are left out."], "values": {"plasma_frequency_eV": 1.68, "rms_fermi_velocity_1e5_m_per_s": 7.05, "resistivity_times_mean_free_path_1e-16_ohm_m2": 129, "lowest_plasma_frequency_eV": 1.66, "highest_plasma_frequency_eV": 1.69, "resistivity_times_mean_free_path_along_best_axis_1e-16_ohm_m2": 122, "resistivity_times_mean_free_path_along_worst_axis_1e-16_ohm_m2": 133}, "structure": {"cell": {"a": 8.758, "c": 11.638}, "sites": [["Bi", "6c", 0, 0, 0.2353], ["Sb", "18h", 0.1639, 0.8361, 0.5648]], "relaxed_in": "r²SCAN+rVV10", "starting_structure": "a guess, made by putting other elements into another crystal's structure, and relaxing or resizing it with learned potentials"}, "ground_state": {"method": "r²SCAN+rVV10", "program": "dft", "energy_above_hull_meV_per_atom": 7, "magnetic_order": "none"}, "notes_on_the_results": {"notes": ["The plasma frequency is 1.69 eV in the ab plane and 1.66 along c, with a root mean square of 1.68. On their own k-mesh, these sums have 0.070 states per eV and atom at the Fermi level.", "The resistivity times λ is 133 × 10⁻¹⁶ Ω m² in the ab plane and 122 along c, with a harmonic mean of 129.", "The remaining notes are on the crystal's structure and ground state.", "Spin–orbit coupling takes the ground state's density of states at the Fermi level from 0.08 to 0.10 per eV per atom."]}, "run_times": {"this_property": ["r²SCAN+rVV10 single point with band energies (8 atoms, 196 k-points, bands at 43 k-points): 27 s on 4 vCPUs (AMD EPYC).", "r²SCAN+rVV10 single point with band energies, 21 runs (8 atoms, 196 k-points): from 10 s (bands at 98 k-points) to 57 s (bands at 1,782 k-points) on 16 vCPUs (AMD EPYC), summing to 12 min.", "BoltzTraP2, band interpolation and Boltzmann transport, 5 runs (8 atoms, 10 bands): from 3 s (43 irreducible k-points) to 31 s (1,782 irreducible k-points) on 4 vCPUs (AMD EPYC), summing to 63 s.", "BoltzTraP2, band interpolation and Boltzmann transport, 2 runs (8 atoms, 10 bands): 2.0 min (4,976 irreducible k-points) and 15 min (13,294 irreducible k-points) on 32 vCPUs.", "Together these used 12 vCPU-hours."]}}